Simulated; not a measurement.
{"formula": "LuBiO4", "space_group": "P2_1/c", "property": "band gap", "method": {"name": "HSE06, without phonons or spin–orbit coupling, but for the values that name the coupling", "program": "dft", "known_error": "In our tests on 150 semiconductors to which it gave 1 to 4 eV, HSE06 missed the measured gap by 0.3 eV on average, and was up to about 1 eV too narrow in ionic ones."}, "notes": ["HSE06's band edges were sought on its k-mesh, at points where the ground state's bands lie at or near their edges, and where its own levels pointed to a narrower gap. So a place that symmetry doesn't fix is usually taken from those bands, and is only rough.", "The change that spin–orbit coupling makes to the gap is from HSE06 made self-consistent with it.", "Coordinates of k are in the reciprocal axes of the conventional cell."], "structure": {"cell": {"a": 7.676, "b": 5.371, "c": 7.655, "beta": 96.28}, "sites": [["Lu", "4e", 0.1364, 0.2327, 0.3794], ["Bi", "4e", 0.338, 0.7309, 0.1768], ["O", "4e", 0.1036, 0.5154, 0.1702], ["O", "4e", 0.1672, 0.0179, 0.108], ["O", "4e", 0.3272, 0.5855, 0.9235], ["O", "4e", 0.4165, 0.0971, 0.8222]], "relaxed_in": "r²SCAN", "starting_structure": "a guess, made by putting other elements into another crystal's structure, and relaxing or resizing it with learned potentials"}, "values": {"band_gap_eV": 2.12, "gap_type": "indirect", "valence_top_at": "near k = (0.34, 0, 0.22)", "conduction_bottom_at": "Γ", "least_direct_gap_eV": 2.16, "least_direct_gap_at": "Γ", "band_gap_with_spin_orbit_eV": 2.15, "least_direct_gap_with_spin_orbit_eV": 2.18}, "ground_state": {"method": "r²SCAN", "program": "dft", "energy_above_hull_meV_per_atom": 0, "band_gap_eV": 1.16, "band_gap_with_spin_orbit_eV": 1.12, "magnetic_order": "none"}, "run_times": {"this_property": ["HSE06 single point with band energies, 2 runs (24 atoms): 52 s (18 k-points, bands at 1 k-point) and 81 s (54 k-points, bands at 7 k-points) on 16 vCPUs (AMD EPYC).", "HSE06+SOC single point with band energies (24 atoms, 18 k-points, bands at 1 k-point): 4.0 min on 16 vCPUs (AMD EPYC).", "Together these used 99 vCPU-minutes."]}}